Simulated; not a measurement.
{"formula": "Fr2ThF7", "space_group": "C2/c", "property": "magnetic ground state among collinear orders", "method": {"name": "r²SCAN", "program": "dft", "known_error": "On insulators without a U in our tests, it told rightly whether a magnet has a net moment or is an antiferromagnet in 124 of 135, missed measured ordered moments by 0.4 μB on average, and gave an order to 9 of 22 that really have none."}, "notes": ["The moments are spins alone, and a site's is that within a sphere whose radius is about 0.4 of its atom's shortest bond.", "A label such as F1 counts that element's sites, in the structure's order.", "The values with spin–orbit coupling rest on a further run, with no atom moved and the spins started along c. All the others leave it out.", "Nearly all the compounds of Fr from which the hull is built are copies of like elements' compounds, so a missing competing phase is likelier than usual.", "Where the moments lie on non-metals, the gap in r²SCAN can be far narrower than a hybrid functional's.", "With spin–orbit coupling a gap in r²SCAN is usually too narrow, so it needn't be nearer the real one than the gap without."], "caution": "Some of these results are doubtful; see the notes after them.", "structure": {"cell": {"a": 15.081, "b": 7.552, "c": 8.33, "beta": 121.86}, "sites": [["Fr", "8f", 0.1811, 0.0374, 0.1566], ["Th", "4e", 0, 0.5007, 0.25], ["F", "4e", 0, 0.1779, 0.25], ["F", "8f", 0.0764, 0.3968, 0.0716], ["F", "8f", 0.1169, 0.2864, 0.8023], ["F", "8f", 0.1494, 0.3215, 0.446]], "relaxed_in": "r²SCAN", "starting_structure": "a guess, made by putting other elements into another crystal's structure, with its cell estimated from like compounds, by learned potentials and a fit to DFT's volumes"}, "values": {"magnetic_order": "ferromagnetic", "kind_of_order_is_decided_in_this_method": false, "net_moment_μB_per_formula_unit": 1.0, "magnetisation_T": 0.058, "site_moments_μB": {"F1": 0.5, "F4": 0.25}, "with_spin_orbit": {"sizes_of_spin_moments_μB": {"F": {"from": 0.0, "to": 0.49}}, "net_spin_moment_μB_per_formula_unit": 0.99}, "without_it_on_the_same_k_points": {"sizes_of_spin_moments_μB": {"F": {"from": 0.0, "to": 0.5}}, "net_spin_moment_μB_per_formula_unit": 1.0}, "list_of_orders": [{"order": "parallel spins", "energy_meV_per_magnetic_atom": 0}, {"order": "spins opposed in half of the F1–F1 pairs at 4.96 Å, half at 6.40 Å and half at 6.50 Å", "energy_meV_per_magnetic_atom": 0.3}, {"order": "spins opposed in half of the F1–F1 pairs at 4.96 Å, half at 6.40 Å and none at 6.50 Å", "energy_meV_per_magnetic_atom": 0.4}, {"order": "spins opposed in all of the F1–F1 pairs at 4.96 Å, all at 6.40 Å and all at 6.50 Å", "energy_meV_per_magnetic_atom": 0.5}]}, "ground_state": {"method": "r²SCAN", "program": "dft", "energy_above_hull_meV_per_atom": 15}, "notes_on_the_results": {"notes": ["By their coarse meshes of k-points, the list's energies can be several meV off.", "The lowest orders that were compared lie within 1 meV per magnetic atom of each other, so in this method the crystal would order only below about 10 K, if at all, unless other pairs of spins couple more strongly.", "The crystal's relaxation moved far from the starting structure.", "The magnetic order is undecided, since the lowest states are too close to rank with confidence. One of them has opposed spins and no net moment, and the values are for another.", "This is the lowest state found from ten collinear starts. The list's distances and energies, per magnetic atom, are from rougher runs with fewer k-points, on the structure relaxed from parallel spins. In the rougher runs, an opposed order at +0.8 meV per magnetic atom has a gap in r²SCAN that is 0.07 eV wider than parallel spins'. The list leaves out further states, from +0.6 up. The atoms that count as magnetic here are 1/7 of the F."]}}